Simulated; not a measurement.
{"material": "amorphous Al₄₁Si₃₈Y₂₁ oxide", "family": "silicate, aluminate and oxynitride glasses", "design": {"Al": 41, "Mg": 0, "Sr": 0, "La": 0, "Y": 21, "Sc": 0, "Ta": 0, "Ti": 0, "nitrogen": 0}, "nominal_atomic_percent": {"Al": 15.24, "Si": 14.13, "Y": 7.81, "O": 62.83}, "method": "One small cell of this glass, which a learned potential quenched from the melt. r²SCAN in the DFT code relaxed the atoms without spin, in a cell whose volume the potential had set, and HSE06 was run on the result. A gap lies between a cell's highest filled and lowest empty levels at Γ, so tail and defect states count. The formation energy is from the elements' crystals and O₂ and N₂ molecules, with no correction. The quench is many orders of magnitude faster than any real melt's, and the glass has no hydrogen or pores, so a deposited film may be denser or lighter. This composition may crystallise or unmix when it is really melted.", "check_against_measurements": "None of these values has been checked against measurements.", "atoms_in_the_cell": {"Al": 12, "O": 49, "Si": 11, "Y": 6}, "shows_crystalline_order": false, "formation_energy_ev_per_atom": -3.195, "r2scan_gap_ev": 4.213, "hse06_gap_ev": 5.329, "relaxation": {"converged": true, "steps": 5, "energy_change_ev": -0.059, "largest_force_left_ev_per_angstrom": 0.052}, "structure_from_the_learned_potential": {"cubic_cell_side_angstrom": 10.116, "positions_angstrom": {"Al": [[1.053, 5.559, 9.854], [2.991, 3.439, 6.04], [7.679, 1.782, 2.32], [2.585, 4.363, 3.23], [6.146, 0.233, 5.604], [5.977, 4.955, 7.142], [8.334, 8.948, 3.775], [5.733, 3.797, 4.496], [5.417, 1.679, 0.07], [4.581, 1.853, 3.032], [4.262, 6.9, 7.262], [6.197, 7.226, 4.653]], "O": [[2.676, 4.909, 10.037], [7.644, 5.442, 1.496], [1.481, 3.591, 2.221], [8.178, 8.999, 7.585], [9.837, 8.421, 2.603], [6.504, 5.271, 3.95], [4.687, 3.076, 9.414], [9.233, 2.459, 1.735], [4.823, 8.007, 8.527], [4.995, 10.079, 6.901], [0.006, 4.181, 0.11], [9.564, 9.052, 5.111], [0.289, 9.617, 0.27], [1.328, 1.924, 0.15], [4.778, 6.882, 1.24], [4.64, 3.997, 5.927], [2.72, 6.09, 3.061], [2.715, 1.159, 3.276], [0.334, 6.091, 5.6], [4.452, 1.215, 1.418], [4.749, 0.816, 4.54], [2.683, 6.776, 6.568], [2.769, 8.443, 2.249], [4.112, 3.539, 3.479], [6.816, 8.901, 4.927], [6.367, 2.53, 3.322], [7.801, 7.186, 3.593], [5.951, 0.204, 9.318], [0.456, 6.924, 0.601], [4.442, 5.342, 8.151], [9.224, 4.879, 3.723], [2.628, 3.451, 7.793], [2.445, 9.316, 5.11], [5.698, 6.542, 6.263], [0.59, 8.157, 7.196], [1.694, 4.117, 4.867], [8.2, 8.316, 0.364], [6.952, 5.321, 8.657], [0.762, 5.699, 8.159], [7.462, 1.38, 5.888], [10.081, 0.518, 7.407], [7.877, 0.176, 2.797], [2.658, 1.702, 5.933], [3.345, 0.097, 9.056], [7.022, 3.894, 6.152], [7.031, 2.052, 0.644], [9.525, 3.371, 5.941], [4.738, 7.524, 3.794], [8.238, 2.485, 8.177]], "Si": [[3.584, 4.181, 8.948], [3.079, 0.606, 4.774], [1.118, 6.669, 6.976], [3.856, 7.214, 2.502], [4.756, 9.641, 8.411], [9.752, 8.269, 0.955], [7.866, 5.624, 3.092], [9.539, 9.22, 6.742], [0.056, 4.555, 5.034], [0.528, 2.982, 1.119], [8.095, 2.706, 6.561]], "Y": [[2.41, 0.2, 1.208], [1.349, 7.889, 4.02], [6.471, 6.967, 10.09], [8.385, 0.228, 9.228], [7.977, 3.893, 9.92], [1.789, 1.338, 8.097]]}}, "structure_relaxed_by_dft": {"cubic_cell_side_angstrom": 10.116, "positions_angstrom": {"Al": [[1.076, 5.564, 9.876], [2.999, 3.451, 6.018], [7.671, 1.776, 2.304], [2.582, 4.356, 3.217], [6.146, 0.246, 5.601], [5.987, 4.96, 7.146], [8.335, 8.961, 3.77], [5.724, 3.797, 4.474], [5.408, 1.674, 0.055], [4.568, 1.841, 3.02], [4.253, 6.898, 7.253], [6.2, 7.243, 4.656]], "O": [[2.693, 4.898, 10.039], [7.649, 5.433, 1.503], [1.488, 3.567, 2.202], [8.188, 9.011, 7.584], [9.851, 8.425, 2.625], [6.487, 5.28, 3.936], [4.669, 3.059, 9.38], [9.228, 2.46, 1.702], [4.802, 8.01, 8.523], [4.995, 10.075, 6.897], [0.022, 4.188, 0.103], [9.558, 9.075, 5.114], [0.296, 9.595, 0.29], [1.318, 1.919, 0.128], [4.761, 6.898, 1.252], [4.654, 4.005, 5.922], [2.711, 6.083, 3.06], [2.726, 1.134, 3.262], [0.308, 6.076, 5.624], [4.447, 1.206, 1.403], [4.757, 0.82, 4.532], [2.67, 6.77, 6.556], [2.76, 8.447, 2.298], [4.095, 3.518, 3.497], [6.824, 8.913, 4.932], [6.358, 2.534, 3.309], [7.792, 7.195, 3.588], [5.946, 0.185, 9.321], [0.48, 6.918, 0.63], [4.445, 5.346, 8.143], [9.209, 4.872, 3.731], [2.619, 3.483, 7.763], [2.468, 9.33, 5.14], [5.708, 6.556, 6.279], [0.584, 8.152, 7.188], [1.684, 4.116, 4.845], [8.217, 8.285, 0.392], [6.936, 5.311, 8.682], [0.778, 5.71, 8.182], [7.46, 1.392, 5.886], [10.096, 0.511, 7.415], [7.868, 0.175, 2.781], [2.675, 1.716, 5.917], [3.343, 0.098, 9.042], [7.044, 3.913, 6.167], [7.012, 2.062, 0.633], [9.524, 3.353, 5.934], [4.723, 7.527, 3.821], [8.246, 2.492, 8.175]], "Si": [[3.586, 4.183, 8.93], [3.09, 0.61, 4.766], [1.109, 6.659, 6.985], [3.841, 7.216, 2.525], [4.757, 9.641, 8.405], [9.769, 8.256, 0.977], [7.853, 5.636, 3.096], [9.546, 9.227, 6.741], [0.047, 4.544, 5.034], [0.525, 2.981, 1.096], [8.089, 2.71, 6.566]], "Y": [[2.414, 0.179, 1.198], [1.34, 7.908, 4.062], [6.462, 6.978, 10.112], [8.42, 0.203, 9.237], [7.991, 3.886, 9.926], [1.804, 1.357, 8.078]]}}, "run_times": ["a learned potential's quench at 7 K/ps in LAMMPS, 4 melts to a run, 4 runs (398 to 401 atoms): 4,666 to 4,752 s each on 4 vCPUs (AMD EPYC).", "a learned potential's quench of 6 small cells in LAMMPS (78 atoms): 250 s on 4 vCPUs (AMD EPYC).", "r²SCAN relaxation, 6 runs (78 atoms): 32 to 46 s each on 16 vCPUs (AMD EPYC, Intel Xeon).", "r²SCAN single point, 6 runs (78 atoms): 7 to 11 s each on 16 vCPUs (AMD EPYC).", "HSE06 single point, 6 runs (78 atoms): 10 to 34 s each on 16 vCPUs (AMD EPYC, Intel Xeon)."]}